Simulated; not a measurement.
{"title": "Electromigration barriers: the Si antisite with a vacancy in IrSi", "crystal": {"formula": "IrSi", "structure": "MnP type", "space group": "Pnma (62)", "r²SCAN conventional cell's edges in Å, and its angles": [5.542, 3.253, 6.27, 90.0, 90.0, 90.0]}, "method": "Plane-wave PAW DFT in our DFT code, in a periodic cell of 96 sites, at the perfect crystal's lattice at 0 K, with no spin–orbit coupling or zero-point energy. The learned potential PET-MAD proposed the starting structures, and gives none of the values. Structures and vibrations are r²SCAN's, without spin, with 0.25 eV of Gaussian smearing and k-points about 0.21 Å⁻¹ apart. Energies are single points on an interpolated mesh that is three times as fine, extrapolated from 0.15 eV of smearing to none, each with a search for lower electronic and magnetic states at 0.32 Å⁻¹. PBEsol and RPBE take those structures, scaled to their own volumes of the crystal. The smooth cutoff's middle is 570 eV in r²SCAN and 360 eV in the others. Each energy is corrected to zero pressure, by r²SCAN's stress and bulk modulus. The vibrations of form 2, form 3, form 5, form 4, the saddle of hop 20, the saddle of hop 30 and the saddle of hop 33 were run separately, in 169 minutes on an H100, and aren't among its listed runs.", "lab_check": "This method missed its lab check. The main method differed from the measured values of 12 energies of vacancies' formation and migration by 12% on average; 5 elements' activation energies of self-diffusion by 3% on average; 5 elements' diffusion coefficients at high temperatures by a factor of 6.9 on average (all too low); 7 tracers' activation energies in compounds by 27% on average (5 too high); and 4 tracers' diffusion coefficients in compounds by a factor of 110 on average (all too low). Those are in Al, Co, Cu, Mo, MoSi2, Ni2Si, Ni3Al, NiAl, TiAl and W, and we found no firm value for Ru, Rh or Ir. Only the compounds' tracers were outside our limits. Compounds were taken as exactly stoichiometric, though a slight excess of one element can move their energies by more than these misses.", "our_tests": "In r²SCAN, in five or six crystals of high symmetry, cells of over twice the size moved 24 single defects' formation energies by 2% on average (0.13 eV at most), and 10 vacancies' barriers by 2% (0.08 eV). One of those cells' 9 searches for an interstitial missed its lowest form, by 0.2 eV. Denser k-points moved such energies by under 1% on average, and prefactors by up to threefold. A second search, on another potential, repeated 20 of 20 defects' barriers, and VASP's single points differed on 13 by under 1% on average (0.04 eV at most). A search can still miss a lower form or route. ", "about": "As this defect travels it carries 2 Ir atoms the other way and 1 Si atom with it. A migration barrier is the highest saddle of the lowest route found on which the defect advances without end, over the lowest form that has the same atoms, which needn't lie on that route. How much it carries depends on its number too, so the activation energy adds its formation energy, with atoms taken from or given to the bulk. That is an effective energy at 300 °C, with the chemical potentials that the bulk's single defects set at the exact composition. Rates are from classical harmonic transition-state theory, with the forms in equilibrium with each other, and are poor for barriers under about 0.15 eV. All methods use r²SCAN's vibrations of all the free atoms, in which any mode under 0.7 THz counts as that, but for a saddle's unstable one. Diffusion is that of a walk on the listed hops. A hop with no prefactor of its own takes that of r²SCAN's limiting one, and a form with no vibrations of its own takes the entropy of r²SCAN's lowest. The walk's count of parallel paths can be threefold off. The temperatures stand for a working chip, an accelerated test and the hottest step in making its wiring, at zero pressure. The current's force isn't calculated here. Lengths are in Å, volumes in Å³, charges in e and moments in μB. Bader charges are rough, and are left out where the program found their basins unstable.", "search": {"about": "The potential tried hops of near atoms of either element into an empty site, and of two in a chain where one alone fell back. The defect had to stay within about 5 Å across, with at most three further misplaced atoms or empty sites. It sought no saddle over 7 eV. r²SCAN screened the likely hops by single points, and refined the lowest routes by climbing-image elastic bands.", "on the potential": {"forms": 269, "elastic bands": 902}, "in r²SCAN": {"single points": 53, "relaxations": 33, "elastic bands": 50}}, "binding energy of form 1 against its parts far apart (Ir vacancy and Si on Ir's site), in eV, positive if bound": {"r²SCAN": 0.08, "PBEsol": 0.06, "RPBE": 0.08}, "supercell": [[0.0, -9.7603, 6.2696], [0.0, 9.7603, 6.2696], [-11.0834, 0.0, -6.2696]], "perfect crystal, in r²SCAN": {"Si": {"mean Bader charge": 1.32, "mean Bader volume": 8.9}, "Ir": {"mean Bader charge": -1.32, "mean Bader volume": 19.3}}, "forms, with energies over each method's lowest": [{"form": 1, "energy, eV": {"r²SCAN": 0.0, "PBEsol": 0.02, "RPBE": 0.0}, "in r²SCAN": {"parts": [{"part": "Ir vacancy", "neighbours": {"Si": "1 at 2.03, 1 at 2.38, 2 at 2.45, 1 at 2.48, 1 at 2.61", "Ir": "1 at 2.74, 1 at 2.76"}, "neighbours in the perfect cell": {"Si": "2 at 2.40, 2 at 2.45, 2 at 2.56", "Ir": "2 at 2.83"}, "neighbours' mean Bader charges": {"Si": 1.32, "Ir": -1.62}}, {"part": "Si on Ir's site", "neighbours": {"Si": "1 at 2.44, 1 at 2.52, 1 at 2.55, 1 at 2.97, 1 at 3.00, 1 at 3.02", "Ir": "1 at 2.53, 2 at 2.54, 1 at 2.60"}, "Bader charge": 0.68, "Bader volume": 12.1}], "the parts' distances from each other, from an antisite's lattice site": [4.5], "other atoms far off any site, with that distance": [["Si", 0.63]], "structure": {"elements, in order": "Si49Ir46", "positions": [[-4.4112, -2.4066, 3.5299], [-1.2795, -0.6136, 3.0635], [-1.6889, -2.4075, 5.8139], [-3.7697, -0.8093, 0.3668], [-4.5862, 7.3168, 3.5232], [-0.9907, -0.8335, 9.0087], [-1.7958, 7.2845, 5.7961], [-3.9719, -0.8163, 6.7377], [-4.4913, 0.7787, 3.6029], [-1.0306, 2.4356, 2.7141], [-1.7566, 0.8692, 5.8774], [-3.7716, 2.4366, 0.4082], [-4.5464, -8.9313, 3.5209], [-1.0176, 2.4209, 9.0392], [-1.7455, 0.8048, -0.4259], [-3.782, 2.4331, 6.6582], [-4.5498, 4.0721, 3.5138], [-1.0214, -4.0732, 8.9864], [-1.7765, 4.0692, 5.8807], [-3.7897, -4.0579, 6.6721], [-4.5392, -5.6699, 3.5696], [-1.055, -4.1568, 2.7153], [-1.81, -5.6951, 5.8766], [-3.7506, 5.6865, 6.6981], [-10.0865, 4.0553, -2.7646], [-6.5075, -4.0318, 2.7583], [-7.2909, 4.0559, -0.3714], [-9.3245, -4.0895, 0.3869], [-10.0342, -2.4941, 3.5202], [-6.5085, -0.826, 2.7172], [-7.4003, -2.4782, 5.8196], [-9.2882, -0.7886, 0.4539], [-10.0789, 0.858, -2.7555], [-6.5339, -7.2691, 2.7764], [-7.2793, 0.862, -0.338], [-9.3285, -7.2663, 0.3691], [-10.0978, 0.8081, 3.5999], [-6.5179, 2.4211, 2.7575], [-7.271, 0.888, 5.8308], [-9.3165, 2.4176, 0.3907], [-10.0835, 4.033, 3.4856], [-6.5732, 5.6431, 2.7442], [-7.2737, -5.701, -0.3578], [-9.3567, 5.6067, 0.4156], [-9.9299, -2.3984, -2.3825], [-6.5844, 9.0031, 2.7197], [-7.3074, -2.4357, -0.4725], [-9.1632, -0.6424, 6.5928], [-11.1153, 7.9383, 1.1969], [-5.4817, -0.8819, 4.9731], [-2.4814, -2.344, 1.8916], [-11.0851, -2.4527, 1.279], [-5.5543, -0.7986, -1.2989], [-2.8383, -2.3794, 8.0455], [-2.7642, 8.9625, 4.3951], [-11.1003, 0.7038, -4.9805], [-5.532, 2.4754, 4.9935], [-2.7802, 0.7535, 1.8915], [-2.7707, 2.4477, 4.415], [-11.0863, 0.8285, 1.344], [-5.5307, 2.4456, -1.2694], [-2.7922, 0.7612, 8.0519], [-2.7775, -7.3406, 4.4169], [-11.0989, -5.7082, 1.281], [-5.5413, 5.6777, 4.9913], [-2.78, 4.0721, 1.8455], [-2.7827, 5.6548, 4.396], [-11.0994, 4.0247, 1.2729], [-5.541, -4.0031, 5.0056], [-2.7828, 4.0121, 8.1307], [-2.7554, -4.0051, 4.4109], [-5.5282, -5.6622, 1.3209], [-0.0055, 5.6819, 5.0068], [-8.3059, -5.69, 1.8466], [-8.3153, -4.1617, 4.4095], [-5.436, -2.4449, 1.2598], [0.0216, -0.9732, 11.3423], [-8.2724, -2.4779, 1.8355], [-8.2818, -0.765, 4.3978], [-5.5692, 0.8936, 7.5451], [0.0004, 2.4554, 4.9765], [-8.3187, -8.826, 1.8426], [-8.3074, 2.4474, -1.8337], [-5.5199, 0.8106, 1.301], [-0.0162, -7.2709, 5.0078], [-8.3011, 0.8437, 1.8813], [-8.3134, 2.4922, 4.4187], [-5.5373, 4.0468, 1.2834], [-0.0017, -4.1428, 4.9344], [-8.3107, 4.0072, 1.851], [-8.3222, -4.1817, -1.8738], [-5.7414, -2.4524, 7.5876], [-0.1184, -0.6732, 5.0815], [-8.7079, 7.3723, 1.8094], [-8.3551, -0.6489, -1.8584]]}}}, {"form": 2, "energy, eV": {"r²SCAN": 0.03, "PBEsol": 0.01, "RPBE": 0.03}, "in r²SCAN": {"parts": ["Ir vacancy", "Si on Ir's site"], "the parts' distances from each other, from an antisite's lattice site": [4.48], "its vibrations' entropy over form 1's, with thermal expansion, in k": -0.5, "its share of these defects at 300 °C": 0.2}}, {"form": 3, "energy, eV": {"r²SCAN": 0.07, "PBEsol": 0.06, "RPBE": 0.08}, "in r²SCAN": {"parts": ["Ir vacancy", "Si on Ir's site"], "the parts' distances from each other, from an antisite's lattice site": [4.31], "its vibrations' entropy over form 1's, with thermal expansion, in k": -0.6, "its share of these defects at 300 °C": 0.07}}, {"form": 4, "energy, eV": {"r²SCAN": 0.1, "PBEsol": 0.04, "RPBE": 0.09}, "in r²SCAN": {"parts": ["Ir vacancy", "Si on Ir's site"], "the parts' distances from each other, from an antisite's lattice site": [4.31], "its vibrations' entropy over form 1's, with thermal expansion, in k": -0.7, "its share of these defects at 300 °C": 0.03}}, {"form": 5, "energy, eV": {"r²SCAN": 0.14, "PBEsol": 0.0, "RPBE": 0.06}, "in r²SCAN": {"parts": ["Ir vacancy", "Si on Ir's site"], "the parts' distances from each other, from an antisite's lattice site": [4.04], "its vibrations' entropy over form 1's, with thermal expansion, in k": 1.6, "its share of these defects at 300 °C": 0.16}}, {"form": 6, "energy, eV": {"r²SCAN": 0.29, "PBEsol": 0.22, "RPBE": 0.25}, "in r²SCAN": {"parts": ["Ir vacancy", "Si on Ir's site"], "the parts' distances from each other, from an antisite's lattice site": [4.5]}}, {"form": 7, "energy, eV": {"r²SCAN": 0.47, "PBEsol": 0.52, "RPBE": 0.45}, "in r²SCAN": {"parts": ["Ir vacancy", "Si on Ir's site"], "the parts' distances from each other, from an antisite's lattice site": [3.05]}}, {"form": 8, "energy, eV": {"r²SCAN": 0.48, "PBEsol": 0.41, "RPBE": 0.41}, "in r²SCAN": {"parts": ["Ir vacancy", "Si on Ir's site"], "the parts' distances from each other, from an antisite's lattice site": [3.25]}}, {"form": 9, "energy, eV": {"r²SCAN": 0.51, "PBEsol": 0.49, "RPBE": 0.41}, "in r²SCAN": {"parts": ["Ir vacancy", "Si on Ir's site"], "the parts' distances from each other, from an antisite's lattice site": [2.83], "other atoms far off any site, with that distance": [["Si", 0.61]]}}, {"form": 10, "energy, eV": {"r²SCAN": 0.54, "PBEsol": 0.53, "RPBE": 0.49}, "in r²SCAN": {"parts": ["Ir vacancy", "Si on Ir's site"], "the parts' distances from each other, from an antisite's lattice site": [3.05]}}, {"form": 11, "energy, eV": {"r²SCAN": 0.62, "PBEsol": 0.47, "RPBE": 0.52}, "in r²SCAN": {"parts": ["Ir vacancy", "Si on Ir's site"], "the parts' distances from each other, from an antisite's lattice site": [2.83]}}, {"form": 12, "energy, eV": {"r²SCAN": 0.93, "PBEsol": 0.86, "RPBE": 0.83}, "in r²SCAN": {"parts": ["Ir vacancy", "Ir vacancy", {"part": "Si interstitial", "neighbours": {"Ir": "1 at 2.26, 1 at 2.37, 1 at 2.52, 1 at 2.76", "Si": "1 at 2.43, 1 at 2.56, 2 at 2.81"}}], "dumbbell": "Si and Si share Si's site, 2.43 Å apart along about ⟨012⟩.", "the parts' distances from each other": [4.04, 1.56, 3.73], "other atoms far off any site, with that distance": [["Si", 1.38]]}}, {"form": 13, "energy, eV": {"r²SCAN": 0.96, "PBEsol": 0.7, "RPBE": 0.79}, "in r²SCAN": {"parts": ["Ir vacancy", "Si on Ir's site"], "the parts' distances from each other, from an antisite's lattice site": [2.83]}}, {"form": 14, "energy, eV": {"r²SCAN": 1.01, "PBEsol": 0.98, "RPBE": 0.93}, "in r²SCAN": {"parts": ["Ir vacancy", "Si on Ir's site"], "the parts' distances from each other, from an antisite's lattice site": [4.04], "other atoms far off any site, with that distance": [["Si", 1.36], ["Si", 0.91]]}}, {"form": 15, "energy, eV": {"r²SCAN": 1.04, "PBEsol": 1.13, "RPBE": 1.01}, "in r²SCAN": {"parts": ["Ir vacancy", "Ir vacancy", {"part": "Si interstitial", "neighbours": {"Si": "1 at 2.25, 1 at 2.30, 1 at 2.41, 1 at 2.45", "Ir": "2 at 2.32, 1 at 2.53, 1 at 2.74"}}], "the parts' distances from each other": [4.04, 2.71, 2.04], "other atoms far off any site, with that distance": [["Si", 0.67]]}}, {"form": 16, "energy, eV": {"r²SCAN": 1.12, "PBEsol": 1.32, "RPBE": 1.15}, "in r²SCAN": {"parts": ["Ir vacancy", "Ir vacancy", {"part": "Si interstitial", "neighbours": {"Ir": "2 at 2.30, 1 at 2.47, 1 at 2.49", "Si": "1 at 2.29, 1 at 2.31, 2 at 2.41"}}], "the parts' distances from each other": [4.31, 2.49, 2.3], "other atoms far off any site, with that distance": [["Si", 0.66]]}}, {"form": 17, "energy, eV": {"r²SCAN": 1.46, "PBEsol": 1.6, "RPBE": 1.38}, "in r²SCAN": {"parts": ["Ir vacancy", "Ir vacancy", {"part": "Si interstitial", "neighbours": {"Si": "1 at 2.28, 1 at 2.35, 2 at 2.43", "Ir": "1 at 2.30, 1 at 2.36, 1 at 2.74"}}], "dumbbell": "Si and Si share Si's site, 2.28 Å apart along about ⟨22-1⟩.", "the parts' distances from each other": [4.04, 2.71, 1.95], "other atoms far off any site, with that distance": [["Si", 1.38], ["Si", 0.75]]}}, {"form": 18, "energy, eV": {"r²SCAN": 1.51, "PBEsol": 1.65, "RPBE": 1.48}, "in r²SCAN": {"parts": ["Ir vacancy", "Si on Ir's site"], "the parts' distances from each other, from an antisite's lattice site": [4.5], "other atoms far off any site, with that distance": [["Si", 1.58], ["Si", 0.93]]}}, {"form": 19, "energy, eV": {"r²SCAN": 1.52, "PBEsol": 1.53, "RPBE": 1.4}, "in r²SCAN": {"parts": ["Ir vacancy", "Ir vacancy", "Si on Ir's site", {"part": "Ir interstitial", "neighbours": {"Si": "1 at 2.25, 1 at 2.31, 1 at 2.35, 1 at 2.38, 1 at 2.40", "Ir": "1 at 2.75, 1 at 2.78"}}], "the parts' distances from each other, from an antisite's lattice site": [4.48, 2.83, 2.24, 3.05, 2.41, 2.05], "other atoms far off any site, with that distance": [["Si", 0.72]]}}, {"form": 20, "energy, eV": {"r²SCAN": 1.52, "PBEsol": 1.56, "RPBE": 1.46}, "in r²SCAN": {"parts": ["Ir vacancy", "Si on Ir's site"], "the parts' distances from each other, from an antisite's lattice site": [4.48], "other atoms far off any site, with that distance": [["Si", 1.58], ["Si", 0.96], ["Si", 0.74]]}}, {"form": 21, "energy, eV": {"r²SCAN": 1.58, "PBEsol": 1.63, "RPBE": 1.48}, "in r²SCAN": {"parts": ["Ir vacancy", "Ir vacancy", {"part": "Si interstitial", "neighbours": {"Ir": "1 at 2.33, 1 at 2.38, 1 at 2.43, 1 at 2.49", "Si": "1 at 2.39, 1 at 2.44, 1 at 2.47, 1 at 2.54"}}], "dumbbell": "Si and Si share Si's site, 2.47 Å apart along about ⟨01-1⟩.", "the parts' distances from each other": [4.5, 2.81, 2.53], "other atoms far off any site, with that distance": [["Si", 1.46]]}}, {"form": 22, "energy, eV": {"r²SCAN": 1.93, "PBEsol": 1.92, "RPBE": 1.76}, "in r²SCAN": {"parts": ["Ir vacancy", "Ir vacancy", "Si on Ir's site", {"part": "Ir interstitial", "neighbours": {"Si": "1 at 2.28, 1 at 2.31, 1 at 2.32, 1 at 2.33, 1 at 2.53, 1 at 2.63", "Ir": "2 at 2.85"}}], "the parts' distances from each other, from an antisite's lattice site": [3.05, 3.25, 2.2, 3.05, 2.13, 1.96], "other atoms far off any site, with that distance": [["Si", 0.72]]}}, {"form": 23, "energy, eV": {"r²SCAN": 2.5, "PBEsol": 2.32, "RPBE": 2.22}, "in r²SCAN": {"parts": ["Ir vacancy", "Si on Ir's site"], "the parts' distances from each other, from an antisite's lattice site": [4.04], "other atoms far off any site, with that distance": [["Ir", 1.69], ["Si", 1.25], ["Si", 1.13], ["Si", 0.77], ["Si", 0.74]]}}, {"form": 24, "energy, eV": {"r²SCAN": 2.51, "PBEsol": 2.5, "RPBE": 2.31}, "in r²SCAN": {"parts": ["Ir vacancy", "Si on Ir's site"], "the parts' distances from each other, from an antisite's lattice site": [3.05], "other atoms far off any site, with that distance": [["Ir", 1.99]]}}, {"form": 25, "energy, eV": {"r²SCAN": 2.59, "PBEsol": 2.52, "RPBE": 2.31}, "in r²SCAN": {"parts": ["Ir vacancy", "Si on Ir's site"], "the parts' distances from each other, from an antisite's lattice site": [3.05], "other atoms far off any site, with that distance": [["Ir", 1.93]]}}, {"form": 26, "energy, eV": {"r²SCAN": 2.63, "PBEsol": 2.48, "RPBE": 2.36}, "in r²SCAN": {"parts": ["Ir vacancy", "Si on Ir's site"], "the parts' distances from each other, from an antisite's lattice site": [4.04], "other atoms far off any site, with that distance": [["Ir", 1.67], ["Si", 1.48], ["Si", 1.08], ["Si", 1.06], ["Si", 0.69]]}}, {"form": 27, "energy, eV": {"r²SCAN": 2.85, "PBEsol": 2.81, "RPBE": 2.55}, "in r²SCAN": {"parts": ["Ir vacancy", "Si on Ir's site"], "the parts' distances from each other, from an antisite's lattice site": [2.83], "other atoms far off any site, with that distance": [["Ir", 1.43], ["Si", 0.88]]}}], "hops, with energies likewise": [{"hop": 1, "from form": 10, "to form": 7, "moves": ["Si goes 0.77 Å"], "saddle, eV": {"r²SCAN": 0.56, "PBEsol": 0.55, "RPBE": 0.51}}, {"hop": 2, "from form": 11, "to form": 9, "moves": ["Si goes 0.7 Å", "Si goes 0.52 Å along about ⟨10-2⟩"], "saddle, eV": {"r²SCAN": 0.73, "PBEsol": 0.63, "RPBE": 0.6}}, {"hop": 3, "from form": 1, "to form": 6, "moves": ["Si goes 1.84 Å along about ⟨20-1⟩, from Si's site to Ir's site", "Si goes 1.83 Å, from Ir's site to Si's site"], "saddle, eV": {"r²SCAN": 1.0, "PBEsol": 0.72, "RPBE": 0.77}}, {"hop": 4, "from form": 14, "to form": 5, "moves": ["Si goes 1.25 Å along about ⟨02-1⟩, from off the sites to Si's site", "Si goes 0.99 Å, from off the sites to Ir's site"], "saddle, eV": {"r²SCAN": 1.06, "PBEsol": 0.96, "RPBE": 0.92}, "note": "To within 0.15 Å, its saddle is also that of hop 5, and they share its rate in the diffusion."}, {"hop": 5, "from form": 5, "to form": 12, "moves": ["Si goes 1.61 Å, from Ir's site to off the sites", "Si goes 1.27 Å, from Si's site to off the sites"], "saddle, eV": {"r²SCAN": 1.06, "PBEsol": 0.96, "RPBE": 0.92}, "note": "To within 0.15 Å, its saddle is also that of hop 4, and they share its rate in the diffusion."}, {"hop": 6, "from form": 12, "to form": 15, "moves": ["Si goes 1.11 Å along about ⟨11-1⟩, from off the sites to Si's site"], "saddle, eV": {"r²SCAN": 1.14, "PBEsol": 1.14, "RPBE": 1.05}}, {"hop": 7, "from form": 5, "to form": 15, "moves": ["Si goes 2.22 Å, from Ir's site to off the sites"], "saddle, eV": {"r²SCAN": 1.24, "PBEsol": 1.22, "RPBE": 1.12}}, {"hop": 8, "from form": 10, "to form": 10, "moves": ["Si goes 2.2 Å along about ⟨011⟩, from Ir's site to Ir's site"], "saddle, eV": {"r²SCAN": 1.4, "PBEsol": 1.3, "RPBE": 1.25}}, {"hop": 9, "from form": 3, "to form": 16, "moves": ["Si goes 2.49 Å, from Ir's site to off the sites"], "saddle, eV": {"r²SCAN": 1.39, "PBEsol": 1.49, "RPBE": 1.32}}, {"hop": 10, "from form": 13, "to form": 9, "moves": ["Si goes 2.75 Å, from Ir's site to Ir's site"], "saddle, eV": {"r²SCAN": 1.49, "PBEsol": 1.31, "RPBE": 1.25}}, {"hop": 11, "from form": 14, "to form": 17, "moves": ["Si goes 1.35 Å along about ⟨111⟩"], "saddle, eV": {"r²SCAN": 1.49, "PBEsol": 1.58, "RPBE": 1.39}}, {"hop": 12, "from form": 15, "to form": 17, "moves": ["Si goes 1.4 Å, from Si's site to off the sites"], "saddle, eV": {"r²SCAN": 1.64, "PBEsol": 1.74, "RPBE": 1.53}}, {"hop": 13, "from form": 18, "to form": 21, "moves": ["Si goes 0.95 Å along about ⟨110⟩"], "saddle, eV": {"r²SCAN": 1.65, "PBEsol": 1.74, "RPBE": 1.56}}, {"hop": 14, "from form": 1, "to form": 18, "moves": ["Si goes 1.67 Å, from Si's site to off the sites", "Si goes 1.54 Å along about ⟨010⟩, from Ir's site to off the sites"], "saddle, eV": {"r²SCAN": 1.76, "PBEsol": 1.77, "RPBE": 1.6}}, {"hop": 15, "from form": 2, "to form": 20, "moves": ["Si goes 1.69 Å, from Si's site to off the sites", "Si goes 1.0 Å, from Ir's site to off the sites"], "saddle, eV": {"r²SCAN": 1.77, "PBEsol": 1.73, "RPBE": 1.61}}, {"hop": 16, "from form": 4, "to form": 16, "moves": ["Si goes 2.55 Å, from Ir's site to off the sites"], "saddle, eV": {"r²SCAN": 1.8, "PBEsol": 1.8, "RPBE": 1.64}}, {"hop": 17, "from form": 6, "to form": 21, "moves": ["Si goes 2.79 Å, from Ir's site to off the sites", "Si goes 1.4 Å, from Si's site to off the sites"], "saddle, eV": {"r²SCAN": 1.81, "PBEsol": 1.87, "RPBE": 1.71}}, {"hop": 18, "from form": 10, "to form": 7, "moves": ["Si goes 2.24 Å, from Si's site to Ir's site", "Si goes 2.27 Å, from Ir's site to Si's site"], "saddle, eV": {"r²SCAN": 2.28, "PBEsol": 2.09, "RPBE": 2.02}}, {"hop": 19, "from form": 5, "to form": 15, "moves": ["Si goes 3.03 Å, from Ir's site to off the sites"], "saddle, eV": {"r²SCAN": 2.34, "PBEsol": 2.37, "RPBE": 2.16}}, {"hop": 20, "from form": 7, "to form": 19, "moves": ["Ir goes 2.0 Å along about ⟨12-1⟩, from Ir's site to off the sites"], "saddle, eV": {"r²SCAN": 2.33, "PBEsol": 2.38, "RPBE": 2.15}, "r²SCAN Vineyard prefactor from form 1, THz": 0.28}, {"hop": 21, "from form": 10, "to form": 22, "moves": ["Ir goes 2.02 Å, from Ir's site to off the sites"], "saddle, eV": {"r²SCAN": 2.45, "PBEsol": 2.37, "RPBE": 2.17}}, {"hop": 22, "from form": 11, "to form": 19, "moves": ["Ir goes 2.29 Å along about ⟨10-1⟩, from Ir's site to off the sites"], "saddle, eV": {"r²SCAN": 2.38, "PBEsol": 2.34, "RPBE": 2.16}, "r²SCAN Vineyard prefactor from form 1, THz": 0.19}, {"hop": 23, "from form": 24, "to form": 25, "moves": ["Si goes 0.58 Å"], "saddle, eV": {"r²SCAN": 2.54, "PBEsol": 2.52, "RPBE": 2.32}}, {"hop": 24, "from form": 1, "to form": 5, "moves": ["Ir goes 2.71 Å, from Ir's site to Ir's site", "Si goes 0.65 Å", "Si swings aside and back"], "saddle, eV": {"r²SCAN": 2.68, "PBEsol": 2.48, "RPBE": 2.38}}, {"hop": 25, "from form": 23, "to form": 26, "moves": ["Si goes 0.89 Å, from Ir's site to off the sites"], "saddle, eV": {"r²SCAN": 2.7, "PBEsol": 2.51, "RPBE": 2.4}}, {"hop": 26, "from form": 8, "to form": 22, "moves": ["Ir goes 2.02 Å, from Ir's site to off the sites"], "saddle, eV": {"r²SCAN": 2.79, "PBEsol": 2.67, "RPBE": 2.48}}, {"hop": 27, "from form": 20, "to form": 23, "moves": ["Ir goes 1.47 Å, from Ir's site to off the sites", "Si goes 1.25 Å along about ⟨121⟩, from off the sites to Ir's site"], "saddle, eV": {"r²SCAN": 2.81, "PBEsol": 2.6, "RPBE": 2.47}}, {"hop": 28, "from form": 14, "to form": 26, "moves": ["Ir goes 1.68 Å, from Ir's site to off the sites"], "saddle, eV": {"r²SCAN": 2.83, "PBEsol": 2.72, "RPBE": 2.54}}, {"hop": 29, "from form": 7, "to form": 25, "moves": ["Ir goes 1.88 Å, from Ir's site to off the sites"], "saddle, eV": {"r²SCAN": 3.03, "PBEsol": 2.85, "RPBE": 2.65}}, {"hop": 30, "from form": 27, "to form": 1, "moves": ["Si goes 2.37 Å, from off the sites to Ir's site", "Ir goes 1.45 Å along about ⟨12-1⟩, from off the sites to Ir's site"], "saddle, eV": {"r²SCAN": 2.98, "PBEsol": 2.95, "RPBE": 2.66}, "r²SCAN Vineyard prefactor from form 1, THz": 0.66}, {"hop": 31, "from form": 24, "to form": 10, "moves": ["Ir goes 1.8 Å, from off the sites to Ir's site"], "saddle, eV": {"r²SCAN": 3.08, "PBEsol": 3.0, "RPBE": 2.76}}, {"hop": 32, "from form": 27, "to form": 13, "moves": ["Ir goes 1.72 Å, from off the sites to Ir's site", "Si goes 1.03 Å along about ⟨22-1⟩, from off the sites to Ir's site"], "saddle, eV": {"r²SCAN": 3.13, "PBEsol": 2.96, "RPBE": 2.78}, "r²SCAN Vineyard prefactor from form 1, THz": 5.4}, {"hop": 33, "from form": 4, "to form": 2, "moves": ["Ir goes 2.85 Å along about ⟨01-1⟩, from Ir's site to Ir's site"], "saddle, eV": {"r²SCAN": 3.2, "PBEsol": 2.98, "RPBE": 2.88}, "r²SCAN Vineyard prefactor from form 1, THz": 2.9}, {"hop": 34, "from form": 5, "to form": 5, "moves": ["Ir goes 3.08 Å along about ⟨010⟩, from Ir's site to Ir's site"], "saddle, eV": {"r²SCAN": 3.26, "PBEsol": 2.89, "RPBE": 2.82}}, {"hop": 35, "from form": 8, "to form": 3, "moves": ["Ir goes 2.69 Å, from Ir's site to Ir's site", "Si swings aside and back"], "saddle, eV": {"r²SCAN": 3.33, "PBEsol": 3.04, "RPBE": 2.92}, "r²SCAN Vineyard prefactor from form 1, THz": 6.9}], "directions": {"along a": {"the hops in one period of r²SCAN's route, each in some orientation and sense": [35, 9, 16, 33, 15, 27, 25, 28, 11, 12, 19, 4, 28, 25, 27, 15, 33, 16, 9, 35, 26, 21, 8, 21, 26], "limiting hop": {"r²SCAN": 35, "PBEsol": 35, "RPBE": 35}, "migration barrier, eV": {"r²SCAN": 3.33, "PBEsol": 3.04, "RPBE": 2.92, "spread": "0.41 eV, or 13% of their mean size"}, "r²SCAN migration volume": 0.6, "rates": {"r²SCAN unstable mode, i THz": 2.3, "r²SCAN Vineyard prefactor from form 1, in the fixed cell, THz": 6.9, "prefactor with thermal expansion, as used, THz": 9.0, "prefactor in a method with another limiting hop or lowest form, from r²SCAN's vibrations of those, with thermal expansion, as used, THz": {"PBEsol": 1.9}, "log10 of the passages over one such saddle each way, per second, over the number of defects in the lowest form": {"100 °C": {"r²SCAN": -32.0, "PBEsol": -28.8, "RPBE": -26.5, "spread": 5.5}, "300 °C": {"r²SCAN": -16.3, "PBEsol": -14.5, "RPBE": -12.7, "spread": 3.6}, "400 °C": {"r²SCAN": -12.0, "PBEsol": -10.5, "RPBE": -8.9, "spread": 3.1}}}, "log10 of the defect's own diffusion coefficient at 300 °C, in cm²/s": {"r²SCAN": -31.8, "PBEsol": -29.8, "RPBE": -28.5}, "limiting saddle, in r²SCAN": {"moving atoms": [{"element": "Ir", "off the straight line": 0.76, "neighbours": {"Si": "1 at 2.33, 2 at 2.35, 1 at 2.44"}, "Bader charge": -1.58, "Bader volume": 24.0}, {"element": "Si", "off the straight line": 0.95, "neighbours": {"Ir": "1 at 2.33, 1 at 2.35, 1 at 2.37, 1 at 2.50", "Si": "1 at 2.40, 1 at 2.42, 1 at 2.69"}, "Bader charge": 1.18, "Bader volume": 9.0}], "structure": {"elements, in order": "Si49Ir46", "positions": [[-4.673, -2.4018, 3.5916], [-1.0096, -1.7971, 2.9758], [-1.8201, -2.4216, 5.8994], [-3.8157, -0.7616, 0.5139], [-4.5942, 7.3339, 3.5967], [-1.0465, -0.8111, 9.0994], [-1.95, 7.3166, 5.8851], [-3.8267, -0.7647, 6.6503], [-4.4479, 0.8589, 3.4372], [-1.1478, 2.3885, 2.5839], [-1.7749, 0.8208, 5.8822], [-3.7621, 2.4327, 0.4574], [-4.5211, -8.9073, 3.5189], [-1.0339, 2.4275, 9.0348], [-1.3547, 0.8862, -0.4505], [-3.7552, 2.4182, 6.6216], [-4.5337, 4.0246, 3.4991], [-1.0346, -4.0005, 9.0648], [-1.7063, 4.044, 5.8087], [-3.8433, -4.033, 6.7021], [-4.5244, -5.6986, 3.5356], [-1.095, -4.171, 2.6274], [-1.8342, -5.6432, 5.9077], [-3.8502, 5.6255, 6.6517], [-10.1781, 4.0763, -2.6797], [-6.5683, -4.0815, 2.7026], [-7.2951, 4.005, -0.4194], [-9.3401, -4.0635, 0.3831], [-10.0079, -2.4189, 3.5458], [-6.5563, -0.7617, 2.6895], [-7.2888, -2.4179, 5.7396], [-9.3371, -0.7422, 0.3632], [-10.1863, 0.8181, -3.0283], [-6.5367, -7.2856, 2.7906], [-7.2761, 0.8925, -0.3283], [-9.4213, -7.2213, 0.4026], [-10.1387, 0.8546, 3.6841], [-6.5556, 2.4246, 2.7718], [-7.3055, 0.9361, 5.8819], [-9.3629, 2.382, 0.3347], [-10.0696, 4.1368, 3.4143], [-6.5215, 5.6657, 2.674], [-7.3077, -5.7314, -0.3158], [-9.2044, 5.5576, 0.3666], [-9.6008, -2.4006, -2.4675], [-6.5255, 9.0349, 2.7171], [-7.3279, -2.3982, -0.5564], [-9.1407, -0.646, 6.6769], [-10.7489, 7.3833, 1.0446], [-5.5603, -0.6319, 4.9533], [-2.9447, -2.5189, 1.8628], [-2.7774, -0.739, 4.3851], [-11.1452, -2.3923, 1.3152], [-5.5393, -0.7147, -1.2862], [-2.8483, -2.3664, 8.1558], [-2.752, 9.1095, 4.5461], [-5.555, 2.4298, 4.9723], [-0.9375, 0.1948, 1.7653], [-2.7933, 2.4267, 4.3613], [-11.0809, 0.7756, 1.3482], [-5.5325, 2.4501, -1.2818], [-2.7545, 0.8234, 8.1369], [-2.767, -7.3879, 4.5242], [-11.1061, -5.5681, 1.3], [-5.5574, 5.5896, 4.9564], [-2.7831, 4.0894, 1.8603], [-2.782, 5.6375, 4.4215], [-11.091, 3.9795, 1.2163], [-5.5747, -4.1358, 4.9907], [-2.7773, 4.013, 8.1349], [-2.8121, -4.0538, 4.4603], [-5.5317, -5.7454, 1.2831], [-0.0068, 5.8646, 5.1458], [-8.3236, -5.6969, 1.8859], [-8.3369, -4.1449, 4.3891], [-5.664, -2.4343, 1.2651], [0.0173, -0.995, 11.4846], [-8.3886, -2.3846, 1.7666], [-8.3244, -0.681, 4.4107], [-5.5215, 0.9024, 7.5422], [-0.0291, 2.2889, 4.9105], [-8.3334, -8.7369, 1.8214], [-8.3453, 2.4185, -1.8551], [-5.3991, 0.8819, 1.2454], [-0.038, -7.0318, 5.0126], [-8.2844, 0.8568, 1.874], [-8.3564, 2.5115, 4.4182], [-5.5463, 3.9922, 1.2763], [-0.0223, -3.9506, 4.8428], [-8.3062, 3.9392, 1.81], [-8.2933, -4.2543, -1.8929], [-5.6222, -2.3767, 7.5352], [0.0036, -0.8021, 4.8674], [-8.3966, 7.3112, 1.7675], [-8.3075, -0.5276, -1.9255]]}}}, "along b": {"the hops in one period of r²SCAN's route, each in some orientation and sense": [22, 20, 18, 1, 20, 22, 22, 20, 18, 1, 20, 22], "limiting hop": {"r²SCAN": 22, "PBEsol": 20, "RPBE": 22}, "migration barrier, eV": {"r²SCAN": 2.38, "PBEsol": 2.38, "RPBE": 2.16, "spread": "0.22 eV, or 10% of their mean size"}, "form 1 isn't on this route, whose barrier from its own lowest form is, in eV": {"r²SCAN": 1.91, "PBEsol": 1.91, "RPBE": 1.71}, "r²SCAN migration volume": 6.6, "rates": {"r²SCAN unstable mode, i THz": 2.3, "r²SCAN Vineyard prefactor from form 1, in the fixed cell, THz": 0.19, "prefactor with thermal expansion, as used, THz": 3.4, "prefactor in a method with another limiting hop or lowest form, from r²SCAN's vibrations of those, with thermal expansion, as used, THz": {"PBEsol": 1.7}, "log10 of the passages over one such saddle each way, per second, over the number of defects in the lowest form": {"100 °C": {"r²SCAN": -19.6, "PBEsol": -19.9, "RPBE": -16.6, "spread": 3.3}, "300 °C": {"r²SCAN": -8.4, "PBEsol": -8.7, "RPBE": -6.5, "spread": 2.2}, "400 °C": {"r²SCAN": -5.3, "PBEsol": -5.6, "RPBE": -3.6, "spread": 2.0}}}, "log10 of the defect's own diffusion coefficient at 300 °C, in cm²/s": {"r²SCAN": -24.9, "PBEsol": -25.3, "RPBE": -23.2}, "doubts": ["Some of these results are doubtful; see the notes after them."], "limiting saddle, in r²SCAN": {"moving atoms": [{"element": "Ir", "off the straight line": 0.42, "neighbours": {"Si": "1 at 2.26, 1 at 2.28, 1 at 2.35, 1 at 2.56, 1 at 2.84", "Ir": "1 at 2.75"}, "Bader charge": -1.64, "Bader volume": 22.6}], "structure": {"elements, in order": "Si49Ir46", "positions": [[-4.4309, -2.4834, 3.4151], [-1.0583, -0.7777, 2.866], [-1.7462, -2.4378, 5.8969], [-3.8714, -0.831, 0.461], [-4.6117, 7.3297, 3.5894], [-1.0277, -0.7557, 9.0366], [-1.9624, 7.3884, 5.2209], [-3.8455, -0.7975, 6.6616], [-4.5724, 0.7644, 3.5616], [-0.9858, 2.3868, 2.7071], [-1.7841, 0.8104, 5.8974], [-3.7932, 2.3977, 0.3924], [-4.6126, -8.8507, 3.4827], [-1.0451, 2.3562, 9.1128], [-1.7572, 0.8565, -0.3188], [-3.7882, 2.4267, 6.6095], [-4.5664, 4.0107, 3.4632], [-1.2122, -4.0772, 8.8493], [-1.683, 3.9404, 5.8717], [-3.7789, -4.0364, 6.7262], [-4.5286, -5.6462, 3.5355], [-1.0566, -4.2093, 2.5923], [-1.7821, -5.6948, 5.8765], [-3.7833, 5.5986, 6.6663], [-10.0872, 4.0427, -2.6982], [-6.5667, -4.0732, 2.7618], [-7.3078, 4.0641, -0.3779], [-9.3371, -4.0775, 0.3754], [-10.0248, -2.4836, 3.5919], [-6.4957, -0.8769, 2.6555], [-7.3393, -2.4673, 5.8546], [-9.2666, -0.8069, 0.4209], [-10.0481, 0.8068, -2.7662], [-6.5627, -7.2722, 2.7438], [-7.2972, 0.8545, -0.3729], [-9.3165, -7.304, 0.3871], [-10.0429, 0.8024, 3.5694], [-6.548, 2.4376, 2.7435], [-7.2457, 0.841, 5.789], [-9.2856, 2.3977, 0.371], [-10.0889, 4.0153, 3.5193], [-6.5664, 5.6633, 2.7246], [-7.3197, -5.7044, -0.3749], [-9.2103, 5.6704, 0.4746], [-9.9742, -2.3993, -2.5057], [-6.5313, 9.0042, 2.7173], [-7.2744, -2.453, -0.4778], [-9.1535, -0.6504, 6.5666], [-10.8605, 7.7409, 1.3715], [-5.5506, -0.9604, 4.9501], [-2.7936, -0.8644, 4.4242], [-11.1017, -2.4042, 1.3769], [-5.5573, -0.7136, -1.2888], [-2.8296, -2.3123, 8.1906], [-2.8426, 9.2369, 4.4103], [-11.0418, 0.6594, -5.0009], [-5.5584, 2.4752, 4.9718], [-2.7666, 0.7318, 1.8668], [-2.7864, 2.3901, 4.382], [-11.0682, 0.8443, 1.3302], [-5.5547, 2.507, -1.2888], [-2.7919, 0.8428, 8.1038], [-2.7995, -7.319, 4.4411], [-11.104, -5.6716, 1.3498], [-5.5329, 5.594, 4.9534], [-2.792, 3.9793, 1.8163], [-2.7459, 5.4418, 4.3921], [-11.0801, 3.7657, 1.281], [-5.5743, -4.0334, 4.9933], [-2.7854, 3.9815, 8.125], [-2.7563, -4.0151, 4.3768], [-5.5584, -5.6757, 1.2959], [-0.3597, 6.1103, 6.1612], [-8.3367, -5.6927, 1.8413], [-8.4447, -4.1329, 4.3982], [-5.3829, -2.57, 1.1833], [0.0083, -0.8767, 11.2737], [-8.2708, -2.4856, 1.827], [-8.2838, -0.833, 4.3733], [-5.5482, 0.8882, 7.5063], [0.0016, 2.3696, 4.9661], [-8.2844, -8.8658, 1.8434], [-8.3138, 2.4719, -1.8427], [-5.5417, 0.853, 1.2952], [-0.022, -7.3432, 5.0622], [-8.2917, 0.8142, 1.8573], [-8.3291, 2.4723, 4.4089], [-5.5446, 4.062, 1.2653], [-0.0013, -4.1188, 4.9178], [-8.3132, 3.9999, 1.8549], [-8.3164, -4.1355, -1.8767], [-5.6227, -2.4442, 7.5858], [-0.0037, -0.7213, 5.0691], [-8.4538, 7.4506, 1.8486], [-8.3018, -0.7238, -1.8539]]}}, "notes_on_the_results": {"doubts": ["Hop 20's Vineyard prefactor from form 5 is 0.0073 THz, about a hundredfold or more from our hops' median. With thermal expansion, as used, that hop's prefactor from that form is 1.7 THz. We haven't tested whether the harmonic approximation holds there, so the rates or diffusion that rest on it, in PBEsol, may be far off.", "Hop 22's Vineyard prefactor from form 5 is 0.0049 THz, about a hundredfold or more from our hops' median. With thermal expansion, as used, that hop's prefactor from that form is 0.71 THz. We haven't tested whether the harmonic approximation holds there, so the rates or diffusion that rest on it, in PBEsol and RPBE, may be far off."]}}, "along c": {"the hops in one period of r²SCAN's route, each in some orientation and sense": [32, 10, 2, 22, 20, 18, 1, 20, 22, 2, 10, 32, 30, 24, 19, 7, 24, 30], "limiting hop": {"r²SCAN": 32, "PBEsol": 32, "RPBE": 32}, "migration barrier, eV": {"r²SCAN": 3.13, "PBEsol": 2.96, "RPBE": 2.78, "spread": "0.35 eV, or 12% of their mean size"}, "r²SCAN migration volume": 4.1, "rates": {"r²SCAN unstable mode, i THz": 2.2, "r²SCAN Vineyard prefactor from form 1, in the fixed cell, THz": 5.4, "prefactor with thermal expansion, as used, THz": 32.0, "prefactor in a method with another limiting hop or lowest form, from r²SCAN's vibrations of those, with thermal expansion, as used, THz": {"PBEsol": 6.7}, "log10 of the passages over one such saddle each way, per second, over the number of defects in the lowest form": {"100 °C": {"r²SCAN": -28.7, "PBEsol": -27.2, "RPBE": -24.1, "spread": 4.6}, "300 °C": {"r²SCAN": -14.0, "PBEsol": -13.2, "RPBE": -10.9, "spread": 3.1}, "400 °C": {"r²SCAN": -9.9, "PBEsol": -9.4, "RPBE": -7.3, "spread": 2.6}}}, "log10 of the defect's own diffusion coefficient at 300 °C, in cm²/s": {"r²SCAN": -29.3, "PBEsol": -28.6, "RPBE": -26.4}, "limiting saddle, in r²SCAN": {"moving atoms": [{"element": "Ir", "off the straight line": 0.01, "neighbours": {"Si": "1 at 2.27, 1 at 2.29, 1 at 2.32, 1 at 2.60, 1 at 2.80", "Ir": "1 at 2.75"}, "Bader charge": -1.63, "Bader volume": 21.7}, {"element": "Si", "off the straight line": 0.15, "neighbours": {"Ir": "1 at 2.27, 1 at 2.63", "Si": "1 at 2.30, 1 at 2.38, 1 at 2.39, 1 at 2.76"}, "Bader charge": 0.73, "Bader volume": 12.0}], "structure": {"elements, in order": "Si49Ir46", "positions": [[-4.7509, -2.5084, 3.4691], [-3.1326, -1.2778, 4.5431], [-1.6563, -2.4751, 5.969], [-3.7975, -0.772, 0.4832], [-4.5499, 7.3197, 3.5473], [-1.0111, -0.8389, 9.0133], [-1.7668, 7.269, 5.942], [-3.8583, -0.8831, 6.7862], [-4.6848, 0.7524, 3.5081], [-1.0974, 2.5451, 2.7402], [-1.7344, 0.9687, 5.7723], [-3.7984, 2.4644, 0.4378], [-4.5135, -8.9716, 3.5217], [-1.0116, 2.4556, 9.0287], [-1.5516, 0.7926, -0.5331], [-3.7793, 2.4623, 6.6664], [-4.597, 4.0777, 3.5312], [-1.0091, -4.0938, 9.0412], [-1.7334, 4.1541, 6.0002], [-3.8158, -4.0378, 6.6438], [-4.5658, -5.699, 3.5179], [-1.0144, -4.0993, 2.8327], [-1.8073, -5.6597, 5.8473], [-3.8643, 5.7104, 6.7174], [-10.0505, 4.0884, -2.7947], [-6.5976, -4.1153, 2.6262], [-7.3011, 4.0603, -0.4104], [-9.2638, -4.0751, 0.4338], [-10.033, -2.4859, 3.5136], [-6.5446, -0.7624, 2.7813], [-7.2539, -2.4296, 5.8331], [-9.3784, -0.7662, 0.3449], [-10.0696, 0.9496, -2.747], [-6.5443, -7.3547, 2.7485], [-7.3054, 0.8287, -0.3783], [-9.2962, -7.3354, 0.3416], [-10.1222, 0.7761, 3.595], [-6.5675, 2.4388, 2.7146], [-7.2626, 0.7539, 5.8454], [-9.308, 2.4383, 0.4151], [-10.0379, 4.0721, 3.532], [-6.566, 5.6842, 2.7569], [-7.313, -5.7421, -0.4329], [-9.24, 5.6674, 0.3447], [-10.0455, -2.4644, -2.6618], [-6.5632, 8.939, 2.7153], [-7.3595, -2.395, -0.447], [-9.2991, -0.8538, 6.6923], [-11.744, 8.8334, 2.47], [-2.7808, -2.4148, 1.8904], [0.0545, -2.7005, 1.2619], [-11.0535, -2.4842, 1.3114], [-5.5483, -0.8128, -1.2986], [-2.7472, -2.5105, 8.2007], [-2.7544, 8.9022, 4.5156], [-11.1343, 1.0, -4.989], [-5.5317, 2.3458, 4.957], [-2.4343, 0.3555, 3.1335], [-2.7676, 2.7533, 4.4356], [-11.1026, 0.8226, 1.3061], [-5.5254, 2.4396, -1.3108], [-2.7742, 0.813, 8.0366], [-2.7588, -7.3931, 4.4877], [-11.0737, -5.6717, 1.269], [-5.5717, 5.7222, 4.986], [-2.7953, 4.1307, 1.8354], [-2.8, 5.6663, 4.4821], [-11.0619, 4.0806, 1.3319], [-5.582, -4.0989, 4.9661], [-2.7681, 4.1446, 8.2227], [-2.8148, -3.888, 4.4357], [-5.5365, -5.794, 1.2336], [0.0091, 5.6571, 4.9794], [-8.2913, -5.7836, 1.8277], [-8.3114, -4.0725, 4.3557], [-5.5903, -2.3924, 1.2671], [0.0177, -0.9901, 11.3165], [-8.3195, -2.3327, 1.8062], [-8.2658, -0.8348, 4.422], [-5.5401, 0.8011, 7.5188], [0.0176, 2.5787, 5.0136], [-8.3321, -8.9283, 1.8269], [-8.2986, 2.4437, -1.8453], [-5.4328, 0.8613, 1.1973], [0.009, -7.2363, 4.9765], [-8.3047, 0.7931, 1.8554], [-8.3133, 2.3648, 4.3938], [-5.5573, 4.0749, 1.2861], [-0.0024, -4.1034, 5.023], [-8.3035, 4.0712, 1.8448], [-8.317, -4.0963, -1.8285], [-5.5337, -2.472, 7.5163], [-0.0888, -0.6642, 4.9015], [-8.2915, 7.2697, 1.8743], [-8.3524, -0.7175, -1.8749]]}}}}, "for reference, copper's vacancy, calculated alike": {"migration barrier, eV": {"r²SCAN": 0.81, "PBEsol": 0.82, "RPBE": 0.69}}, "doubts": ["Some of these results are doubtful; see the notes after them."], "notes_on_the_results": {"doubts": ["The potential's search left paths untried or unsettled that might be lower.", "The crystal distorts easily: one vacancy or antisite can shift half of the bulk cell's atoms by about 0.05 Å or more, so its defects' energies and entropies may depend on the cell more than most crystals' do."]}, "run_times": ["r²SCAN relaxation of the crystal, and its stresses in each functional, in our DFT code (8 atoms): 102 s on 16 vCPUs (AMD EPYC).", "r²SCAN relaxation in our DFT code (96 atoms): 24 s on 16 vCPUs (AMD EPYC).", "r²SCAN single point, with a search for lower electronic states, in our DFT code (96 atoms): 620 s on 16 vCPUs (AMD EPYC).", "PBEsol single point, with a search for lower electronic states, in our DFT code, 61 runs (95 to 96 atoms): 12 to 23 s each on one H200.", "RPBE single point, with a search for lower electronic states, in our DFT code, 59 runs (95 to 96 atoms): 12 to 27 s each on one H200.", "r²SCAN vibrations in our DFT code, 5 runs (95 to 96 atoms): 27 to 1,313 s each on one H200.", "search for forms and paths on a learned potential (95 atoms): 7,249 s on 16 vCPUs (Intel Xeon).", "r²SCAN single points on proposed structures in our DFT code, 9 runs (95 atoms): 273 to 604 s each on 16 vCPUs (AMD EPYC).", "r²SCAN relaxation in our DFT code, 3 runs (95 atoms): 15 to 16 s each on one H100.", "r²SCAN relaxation in our DFT code, 30 runs (95 atoms): 10 to 20 s each on one H200.", "r²SCAN climbing-image elastic band in our DFT code, 48 runs (95 atoms): 34 to 83 s each on one H200.", "r²SCAN climbing-image elastic band in our DFT code, 2 runs (95 atoms): 37 to 39 s each on one H100.", "r²SCAN single point, with a search for lower electronic states, in our DFT code, 60 runs (95 atoms): 20 to 69 s each on one H200.", "RPBE single point, with a search for lower electronic states, in our DFT code, 4 runs (95 atoms): 15 to 16 s each on one H100.", "PBEsol single point, with a search for lower electronic states, in our DFT code, 2 runs (95 atoms): 17 s each on one H100.", "r²SCAN single point, with a search for lower electronic states, in our DFT code, 2 runs (95 atoms): 24 to 29 s each on one H100.", "r²SCAN vibrations in our DFT code (95 atoms): 1,338 s on one H100."]}